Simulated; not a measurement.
{"series": "On the (100) face of a rock-salt oxide, Ga(CH₃)₃ converts the oxide: a metal atom leaves with CH₃ ligands, and the rest of the reagent stays", "what_changes": "the compound", "about": "These values are gathered from the members' own records, and the series may have further members that aren't given here. A pair of members is compared in the methods that have both. The methods disagree on it if two put it in opposite orders, each by more than any stated margin, and it's otherwise too close to tell if one is within that margin. Signs are counted likewise. A percentage is null where the mean size is within the margin. Agreement between methods doesn't show that they're right.", "quantities": [{"quantity": "the energy of the conversion, in eV", "methods_and_checks": ["A model of a step in thermal atomic layer etching. Materials and reagents are varied systematically, so this pair needn't be a known or workable etch. Each value is the energy of its equation's right side less the left, so a large positive one is a very unfavourable step. What isn't in square brackets is a gas. Each gas is the one written molecule, though some would condense or form dimers, as those of Al and Ga do strongly. A conversion counts from the free reagent and the bare surface, so it includes the binding of all that stays. The merely adsorbed reagent may lie far lower, so a negative value doesn't show that the oxide is etched. Plane-wave PAW DFT, with no zero-point terms. Learned potentials proposed the structures, r²SCAN+rVV10 converged them, and any other method is a single point on those. RPBE has no dispersion term, so can put a state that dispersion binds, as it does a large adsorbed molecule, far too high. This sort of step hasn't been checked against measurements on surfaces. With two or more ligands on the atom, one search alone can miss a far lower form. "], "members": [{"member": "CaO", "note": "[surface] + Ga(CH₃)₃ → [converted surface, 1 CH₃] + Ca(CH₃)₂.", "r²SCAN+rVV10": 4.22, "HSE06-D3(BJ)": 4.24, "rev-vdW-DF2": 4.19, "RPBE": 4.22, "ωB97M-V": 4.26}, {"member": "CoO", "note": "[surface] + Ga(CH₃)₃ → [converted surface, 1 CH₃] + Co(CH₃)₂. HSE06-D3(BJ) and rev-vdW-DF2 are less sure here.", "r²SCAN+rVV10": 1.47, "HSE06-D3(BJ)": 1.59, "rev-vdW-DF2": 1.32, "RPBE": 1.41}, {"member": "MgO", "note": "[surface] + Ga(CH₃)₃ → [converted surface, 1 CH₃] + Mg(CH₃)₂.", "r²SCAN+rVV10": 2.81, "HSE06-D3(BJ)": 2.85, "rev-vdW-DF2": 2.69, "RPBE": 2.85, "ωB97M-V": 2.76}, {"member": "NiO", "note": "[surface] + Ga(CH₃)₃ → [converted surface, 1 CH₃] + Ni(CH₃)₂. In r²SCAN+rVV10 another spin of Ni(CH₃)₂ lies within 0.3 eV, which the other methods didn't calculate and may prefer. The Ni ion's spin changes, on which methods differ much. HSE06-D3(BJ) is less sure here.", "r²SCAN+rVV10": 1.21, "HSE06-D3(BJ)": 1.46, "rev-vdW-DF2": 0.3, "RPBE": 0.62, "ωB97M-V": 1.52}], "agreement": {"margin": 0.03, "all methods but RPBE": {"on_each_member's_sign": {"agree": 4, "disagree": 0}, "on_each_pair's_order": {"agree": 6, "disagree": 0}}, "all methods": {"on_each_member's_sign": {"agree": 4, "disagree": 0}, "on_each_pair's_order": {"agree": 6, "disagree": 0}}, "HSE06-D3(BJ) against r²SCAN+rVV10": {"on_each_member's_sign": {"agree": 4, "disagree": 0}, "on_each_pair's_order": {"agree": 6, "disagree": 0}, "mean_difference": 0.108, "mean_absolute_difference_as_percent_of_the_mean_size": 4.4, "mean_absolute_difference_in_changes_between_members_as_percent_of_their_mean_size": 7.4}, "rev-vdW-DF2 against r²SCAN+rVV10": {"on_each_member's_sign": {"agree": 4, "disagree": 0}, "on_each_pair's_order": {"agree": 6, "disagree": 0}, "mean_difference": -0.302, "mean_absolute_difference_as_percent_of_the_mean_size": 12.5, "mean_absolute_difference_in_changes_between_members_as_percent_of_their_mean_size": 25.7}, "ωB97M-V against r²SCAN+rVV10": {"on_each_member's_sign": {"agree": 3, "disagree": 0}, "on_each_pair's_order": {"agree": 3, "disagree": 0}, "mean_difference": 0.1, "mean_absolute_difference_as_percent_of_the_mean_size": 4.9, "mean_absolute_difference_in_changes_between_members_as_percent_of_their_mean_size": 12.0}, "RPBE against r²SCAN+rVV10": {"on_each_member's_sign": {"agree": 4, "disagree": 0}, "on_each_pair's_order": {"agree": 6, "disagree": 0}, "mean_difference": -0.152, "mean_absolute_difference_as_percent_of_the_mean_size": 7.1, "mean_absolute_difference_in_changes_between_members_as_percent_of_their_mean_size": 18.8}}}]}